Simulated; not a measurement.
{"formula": "Ba4AgCuO6", "space_group": "Cmcm", "property": "effective masses", "method": {"name": "r²SCAN without spin–orbit coupling or phonons, as the bare bands' conductivity masses, averaged over each edge's carriers at 300 K", "program": "The DFT code and BoltzTraP2 26.3.1"}, "notes": ["A carrier's mass is the harmonic mean over directions.", "The distance to the next band is the least at one k-point, among the states within 0.1 eV of the edge.", "Coordinates of k are in the reciprocal axes of the conventional cell.", "The remaining notes are on the crystal's structure and ground state.", "The gap in r²SCAN is typically 20 to 30% too narrow, by our tests."], "caution": "Some of these results are doubtful; see the notes after them.", "structure": {"cell": {"a": 13.126, "b": 5.708, "c": 11.317}, "sites": [["Ag", "4c", 0, 0.4267, 0.25], ["Ba", "8e", 0.3529, 0, 0], ["Ba", "8g", 0.1434, 0.9415, 0.25], ["Cu", "4a", 0, 0, 0], ["O", "8e", 0.1445, 0, 0], ["O", "8f", 0, 0.2509, 0.6015], ["O", "8g", 0.1599, 0.4194, 0.25]], "relaxed_in": "r²SCAN", "starting_structure": "a guess, made by putting other elements into another crystal's structure, and relaxing or resizing it with learned potentials"}, "values": {"electron_mass_mₑ": 4.5, "electron_masses_by_direction_mₑ": {"along a": 2.5, "along b": 7.3, "along c": 7.4}, "electron_density_of_states_mass_mₑ": 6.3, "effective_density_of_conduction_states_at_300_K_per_cm3": 3.9e+20, "conduction_bottom_at": "near k = (1, 0, 0.33)", "distance_to_the_next_conduction_band_eV": 0.0, "hole_mass_mₑ": 1.6, "hole_masses_by_direction_mₑ": {"along c": 1.2, "along b": 1.5, "along a": 2.1}, "hole_density_of_states_mass_mₑ": 2.3, "effective_density_of_valence_states_at_300_K_per_cm3": 8.7e+19, "valence_top_at": "near k = (0, 0.24, 0)", "distance_to_the_next_valence_band_eV": 0.13}, "ground_state": {"method": "r²SCAN", "program": "dft", "energy_above_hull_meV_per_atom": 0, "magnetic_order": "none"}, "notes_on_the_results": {"on_the_method": {"known_error": "We have no test on bands as narrow as its electrons', whose masses depend strongly on the functional, and whose real carriers often hop as small polarons."}}, "run_times": {"this_property": ["r²SCAN single point with band energies, 6 runs (24 atoms, 24 k-points): from 11 s (bands at 34 k-points) to 64 s (bands at 320 k-points) on 16 vCPUs (AMD EPYC), summing to 3.7 min.", "r²SCAN single point with band energies (24 atoms, 24 k-points, bands at 2 k-points): 15 s on 4 vCPUs (AMD EPYC).", "BoltzTraP2, band interpolation and Boltzmann transport (24 atoms, 7 bands, 570 irreducible k-points): 21 s on 4 vCPUs (AMD EPYC).", "Together these used 62 vCPU-minutes."]}}